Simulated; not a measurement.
{"series": "Thermal ALD from Ru(C2H5)Cp(CO)2 and CH3OH", "what_changes": "the film or its face", "about": "These values are gathered from the members' own records, and the series may have further members that aren't given here. A pair of members is compared in the methods that have both. The methods disagree on it if two put it in opposite orders, each by more than any stated margin, and it's otherwise too close to tell if one is within that margin. Signs are counted likewise. A percentage is null where the mean size is within the margin. Agreement between methods doesn't show that they're right.", "quantities": [{"quantity": "the lowest temperature at which one dose of the precursor by itself leaves a C atom a nm² in broken ligands, in K", "methods_and_checks": ["Our own mean-field simulations of thermal ALD on one face of the film, every 25 °C from 50 to 650 °C, with rate constants from plane-wave DFT: rev-vdW-DF2's structures and vibrations, and each functional's single points. Doses are 10 Pa of the precursor for 2 s and 100 Pa of each co-reactant for 10 s. optB88-vdW is close kin to rev-vdW-DF2, and RPBE has no dispersion, which can give a molecule a false barrier to landing. The model has only the film's own surface and buries free carbon only where a quantity says so, so it can miss the decomposition that ends a real window. It assumes that by-products never return, so that an uphill cycle can run, that a dose of Si or B limits itself, and that just one layer of a compound film can react in a cycle, and mixes freely. It also assumes that H and a co-reactant's own species don't crowd the precursor's, though in DFT's layers they do. Many windows rest on that, so a note gives rev-vdW-DF2's value with shared crowding where it differs. Each cycle has its own list of steps, whose choice can change a carbon-bearing precursor's growth hundreds of times, and decide whether there is any. A full layer can jam, since a step's products need their whole size in it, which can give a false lack of growth. Growth can be very sensitive to those sizes: making one residue 7% smaller cut one cycle's a hundredfold, and giving fragments that differ only in H their own sizes, in place of one, moved some onsets by over 200 K, in several functionals alike. Growth counts as the film's where it's near its composition, the precursor doesn't go on depositing with its residues, and no one foreign solid stays favoured, with over one atom a nm² of its foreign elements on the face, through all the doses (in unlimited growth, the precursor's) of the last cycle, or of most of the last ones where they swing. One usually is after some dose, so a real film may be impure. Growth doesn't count as self-limited where a longer dose of the precursor, or of a co-reactant with Al or Zn, was found to raise the deposit steeply, to several layers. All four functionals put every checked deposition from a halide, a carbonyl or RuO4 too far uphill, by about half of its enthalpy's mean size, so a lack of growth, or etching, may be false even where they agree. This model missed our pass mark against published processes (70% of each outcome right, and temperatures within 50 K, better than guessing their median and 75% in order). So did an earlier version, whose cases guided its changes. It ran at its own doses, on flat faces, and is fitted to no case, but wasn't built blind to any. Growth counted, self-limited or not, at any temperature that the paper tried, unless one foreign solid stayed favoured. The figures are rev-vdW-DF2's. Its new cases are too few for a pass. Of 6 processes that grew the metal, it grew it in 3, but all of those are just old cases with one more dose. In 6 that grew an oxide or a nitride, it grew no metal, but nothing else either. For 7 precursors, its temperatures of decomposition were a mean 219 K from the published ones (42% of the absolute temperature; +162 K with its sign), or 120 K (23%; +40 K) if their carbon can become graphite, against 85 K for guessing their median. Many of the published ones are only upper bounds, and one is disputed. On the old cases, which are no test of the changes, it grew the metal in 19 of the 24 that did (RPBE in 4, and rev-vdW-DF2 in 2 if every adsorbate crowds every other), and wrongly in 3 of the 11 that didn't. It was off by 78 K (16%; +58 K) in 18 lowest reported temperatures of growth, against 47 K for guessing, and by 267 K (50%; +255 K) in 8 of decomposition, or 126 K (24%; +37 K) with graphite, against 86 K. Temperatures outside 50 to 650 °C count as those ends, and without graphite 9 of the 15 precursors didn't decompose below 650 °C. Most of the processes that grew the metal burn the ligands of Ru, Rh or Ir, and none confirms the model's growth from a chloride, or of a silicide or an aluminide. The model also missed our pass mark on published processes for Co, Cu, Ni, Pt, W and four nitrides, with no silicide or aluminide among them. They were listed beforehand, but the model was then changed after runs on closely related cycles, and a few weren't calculated. In rev-vdW-DF2 it grew the metal in 13 of 15 that did (7 if every adsorbate crowds every other, and 4 in RPBE), though two of those were only a Cu precursor's own decomposition. The count stayed at 13 until more of nitrogen's steps were added, which made it 14, but that came after these results had been seen, so the gain is no test. It grew the metal in just 2 of 12 more that had been set aside as poorer tests. It grew a conducting nitride in 2 of 10 that did, and only from 450 °C. Of 28 that gave an oxide, another nitride or nothing, it wrongly grew the conductor in 11 (4 with that crowding), and nothing in 14. With O₂ or O₃ as the only co-reactant, all 12 processes of Co, Cu, Ni and W really gave oxides, but it gave the metal in 7. It was off by a mean 122 K (23% of the absolute temperature; +89 K with its sign) in 11 lowest reported temperatures of growth, most of all on the nitrides, against 79 K for guessing their median. In 11 temperatures of decomposition, many only bounds and none on Cu or Ni, it was off by 264 K (51%; +264 K), or 135 K (26%; +84 K) with graphite, against 66 K. Those figures count as 650 °C the 2 that didn't grow below that, and the 7 that didn't decompose (1 with graphite)."], "members": [{"member": "Ru(0001)", "note": "Perhaps lower in rev-vdW-DF2, r²SCAN+rVV10, optB88-vdW and RPBE. The precursor's carbon has no sink in the model's main runs, so any that stays shuts the face, and limits the growth by assumption. A lack of deposition by the precursor alone, or a window's upper end, is therefore no sign that it's stable. In the other limit, if its carbon can also become graphite with no barrier, which may be too easy, the precursor alone first goes on depositing at 375 °C in rev-vdW-DF2. Only bare C atoms and chains become graphite, so any other fragments can jam the face, and delay that by over 100 K.", "rev-vdW-DF2": 323.0, "r²SCAN+rVV10": 323.0, "optB88-vdW": 323.0, "RPBE": 323.0}, {"member": "Ru(10-11)", "note": "Perhaps lower in rev-vdW-DF2, r²SCAN+rVV10, optB88-vdW and RPBE. The precursor's carbon has no sink in the model's main runs, so any that stays shuts the face, and limits the growth by assumption. A lack of deposition by the precursor alone, or a window's upper end, is therefore no sign that it's stable. In the other limit, if its carbon can also become graphite with no barrier, which may be too easy, the precursor alone first goes on depositing at 325 °C in rev-vdW-DF2. Only bare C atoms and chains become graphite, so any other fragments can jam the face, and delay that by over 100 K.", "rev-vdW-DF2": 323.0, "r²SCAN+rVV10": 323.0, "optB88-vdW": 323.0, "RPBE": 323.0}, {"member": "Ru(10-15)", "note": "Perhaps lower in rev-vdW-DF2, r²SCAN+rVV10, optB88-vdW and RPBE. With shared crowding, 348 K. In the model all sites are alike, and each fragment and top has the best place that was found, so on this face every site can act as the step's edge, and the terraces have no paths of their own. As the precursor lands, a ligand already lets go of much of its hold on the metal, so its binding includes that, and its first barriers aren't those of the whole molecule. Whether a search finds such a form is partly chance, and can make similar precursors' binding differ by over 2 eV. The precursor's carbon has no sink in the model's main runs, so any that stays shuts the face, and limits the growth by assumption. A lack of deposition by the precursor alone, or a window's upper end, is therefore no sign that it's stable. In the other limit, if its carbon can also become graphite with no barrier, which may be too easy, the precursor alone first goes on depositing at 300 °C in rev-vdW-DF2. Only bare C atoms and chains become graphite, so any other fragments can jam the face, and delay that by over 100 K.", "rev-vdW-DF2": 323.0, "r²SCAN+rVV10": 323.0, "optB88-vdW": 323.0, "RPBE": 323.0}], "agreement": {"margin": 25.0, "all methods but RPBE": {"on_each_member's_sign": {"agree": 3, "disagree": 0}, "on_each_pair's_order": {"agree": 0, "disagree": 0, "too_close_to_tell": 3}}, "all methods": {"on_each_member's_sign": {"agree": 3, "disagree": 0}, "on_each_pair's_order": {"agree": 0, "disagree": 0, "too_close_to_tell": 3}}, "r²SCAN+rVV10 against rev-vdW-DF2": {"on_each_member's_sign": {"agree": 3, "disagree": 0}, "on_each_pair's_order": {"agree": 0, "disagree": 0, "too_close_to_tell": 3}, "mean_difference": 0.0, "mean_absolute_difference_as_percent_of_the_mean_size": 0.0, "mean_absolute_difference_in_changes_between_members_as_percent_of_their_mean_size": null}, "optB88-vdW against rev-vdW-DF2": {"on_each_member's_sign": {"agree": 3, "disagree": 0}, "on_each_pair's_order": {"agree": 0, "disagree": 0, "too_close_to_tell": 3}, "mean_difference": 0.0, "mean_absolute_difference_as_percent_of_the_mean_size": 0.0, "mean_absolute_difference_in_changes_between_members_as_percent_of_their_mean_size": null}, "RPBE against rev-vdW-DF2": {"on_each_member's_sign": {"agree": 3, "disagree": 0}, "on_each_pair's_order": {"agree": 0, "disagree": 0, "too_close_to_tell": 3}, "mean_difference": 0.0, "mean_absolute_difference_as_percent_of_the_mean_size": 0.0, "mean_absolute_difference_in_changes_between_members_as_percent_of_their_mean_size": null}}}, {"quantity": "the lowest temperature at which the precursor by itself goes on depositing if its carbon can also become graphite with no barrier, in K", "methods_and_checks": ["Our own mean-field simulations of thermal ALD on one face of the film, every 25 °C from 50 to 650 °C, with rate constants from plane-wave DFT: rev-vdW-DF2's structures and vibrations, and each functional's single points. Doses are 10 Pa of the precursor for 2 s and 100 Pa of each co-reactant for 10 s. optB88-vdW is close kin to rev-vdW-DF2, and RPBE has no dispersion, which can give a molecule a false barrier to landing. The model has only the film's own surface and buries free carbon only where a quantity says so, so it can miss the decomposition that ends a real window. It assumes that by-products never return, so that an uphill cycle can run, that a dose of Si or B limits itself, and that just one layer of a compound film can react in a cycle, and mixes freely. It also assumes that H and a co-reactant's own species don't crowd the precursor's, though in DFT's layers they do. Many windows rest on that, so a note gives rev-vdW-DF2's value with shared crowding where it differs. Each cycle has its own list of steps, whose choice can change a carbon-bearing precursor's growth hundreds of times, and decide whether there is any. A full layer can jam, since a step's products need their whole size in it, which can give a false lack of growth. Growth can be very sensitive to those sizes: making one residue 7% smaller cut one cycle's a hundredfold, and giving fragments that differ only in H their own sizes, in place of one, moved some onsets by over 200 K, in several functionals alike. Growth counts as the film's where it's near its composition, the precursor doesn't go on depositing with its residues, and no one foreign solid stays favoured, with over one atom a nm² of its foreign elements on the face, through all the doses (in unlimited growth, the precursor's) of the last cycle, or of most of the last ones where they swing. One usually is after some dose, so a real film may be impure. Growth doesn't count as self-limited where a longer dose of the precursor, or of a co-reactant with Al or Zn, was found to raise the deposit steeply, to several layers. All four functionals put every checked deposition from a halide, a carbonyl or RuO4 too far uphill, by about half of its enthalpy's mean size, so a lack of growth, or etching, may be false even where they agree. This model missed our pass mark against published processes (70% of each outcome right, and temperatures within 50 K, better than guessing their median and 75% in order). So did an earlier version, whose cases guided its changes. It ran at its own doses, on flat faces, and is fitted to no case, but wasn't built blind to any. Growth counted, self-limited or not, at any temperature that the paper tried, unless one foreign solid stayed favoured. The figures are rev-vdW-DF2's. Its new cases are too few for a pass. Of 6 processes that grew the metal, it grew it in 3, but all of those are just old cases with one more dose. In 6 that grew an oxide or a nitride, it grew no metal, but nothing else either. For 7 precursors, its temperatures of decomposition were a mean 219 K from the published ones (42% of the absolute temperature; +162 K with its sign), or 120 K (23%; +40 K) if their carbon can become graphite, against 85 K for guessing their median. Many of the published ones are only upper bounds, and one is disputed. On the old cases, which are no test of the changes, it grew the metal in 19 of the 24 that did (RPBE in 4, and rev-vdW-DF2 in 2 if every adsorbate crowds every other), and wrongly in 3 of the 11 that didn't. It was off by 78 K (16%; +58 K) in 18 lowest reported temperatures of growth, against 47 K for guessing, and by 267 K (50%; +255 K) in 8 of decomposition, or 126 K (24%; +37 K) with graphite, against 86 K. Temperatures outside 50 to 650 °C count as those ends, and without graphite 9 of the 15 precursors didn't decompose below 650 °C. Most of the processes that grew the metal burn the ligands of Ru, Rh or Ir, and none confirms the model's growth from a chloride, or of a silicide or an aluminide. The model also missed our pass mark on published processes for Co, Cu, Ni, Pt, W and four nitrides, with no silicide or aluminide among them. They were listed beforehand, but the model was then changed after runs on closely related cycles, and a few weren't calculated. In rev-vdW-DF2 it grew the metal in 13 of 15 that did (7 if every adsorbate crowds every other, and 4 in RPBE), though two of those were only a Cu precursor's own decomposition. The count stayed at 13 until more of nitrogen's steps were added, which made it 14, but that came after these results had been seen, so the gain is no test. It grew the metal in just 2 of 12 more that had been set aside as poorer tests. It grew a conducting nitride in 2 of 10 that did, and only from 450 °C. Of 28 that gave an oxide, another nitride or nothing, it wrongly grew the conductor in 11 (4 with that crowding), and nothing in 14. With O₂ or O₃ as the only co-reactant, all 12 processes of Co, Cu, Ni and W really gave oxides, but it gave the metal in 7. It was off by a mean 122 K (23% of the absolute temperature; +89 K with its sign) in 11 lowest reported temperatures of growth, most of all on the nitrides, against 79 K for guessing their median. In 11 temperatures of decomposition, many only bounds and none on Cu or Ni, it was off by 264 K (51%; +264 K), or 135 K (26%; +84 K) with graphite, against 66 K. Those figures count as 650 °C the 2 that didn't grow below that, and the 7 that didn't decompose (1 with graphite)."], "members": [{"member": "Ru(0001)", "note": "With shared crowding, 623 K. The precursor's carbon has no sink in the model's main runs, so any that stays shuts the face, and limits the growth by assumption. A lack of deposition by the precursor alone, or a window's upper end, is therefore no sign that it's stable. In the other limit, if its carbon can also become graphite with no barrier, which may be too easy, the precursor alone first goes on depositing at 375 °C in rev-vdW-DF2. Only bare C atoms and chains become graphite, so any other fragments can jam the face, and delay that by over 100 K.", "rev-vdW-DF2": 648.0, "r²SCAN+rVV10": 673.0, "optB88-vdW": 623.0, "RPBE": 573.0}, {"member": "Ru(10-11)", "note": "No temperature can be given in RPBE. The precursor's carbon has no sink in the model's main runs, so any that stays shuts the face, and limits the growth by assumption. A lack of deposition by the precursor alone, or a window's upper end, is therefore no sign that it's stable. In the other limit, if its carbon can also become graphite with no barrier, which may be too easy, the precursor alone first goes on depositing at 325 °C in rev-vdW-DF2. Only bare C atoms and chains become graphite, so any other fragments can jam the face, and delay that by over 100 K.", "rev-vdW-DF2": 598.0, "r²SCAN+rVV10": 623.0, "optB88-vdW": 598.0}, {"member": "Ru(10-15)", "note": "In the model all sites are alike, and each fragment and top has the best place that was found, so on this face every site can act as the step's edge, and the terraces have no paths of their own. As the precursor lands, a ligand already lets go of much of its hold on the metal, so its binding includes that, and its first barriers aren't those of the whole molecule. Whether a search finds such a form is partly chance, and can make similar precursors' binding differ by over 2 eV. The precursor's carbon has no sink in the model's main runs, so any that stays shuts the face, and limits the growth by assumption. A lack of deposition by the precursor alone, or a window's upper end, is therefore no sign that it's stable. In the other limit, if its carbon can also become graphite with no barrier, which may be too easy, the precursor alone first goes on depositing at 300 °C in rev-vdW-DF2. Only bare C atoms and chains become graphite, so any other fragments can jam the face, and delay that by over 100 K.", "rev-vdW-DF2": 573.0, "r²SCAN+rVV10": 623.0, "optB88-vdW": 573.0}]}, {"quantity": "the width of the film's window of self-limited growth up to 400 °C, in K (25 for each temperature in it)", "methods_and_checks": ["Our own mean-field simulations of thermal ALD on one face of the film, every 25 °C from 50 to 650 °C, with rate constants from plane-wave DFT: rev-vdW-DF2's structures and vibrations, and each functional's single points. Doses are 10 Pa of the precursor for 2 s and 100 Pa of each co-reactant for 10 s. optB88-vdW is close kin to rev-vdW-DF2, and RPBE has no dispersion, which can give a molecule a false barrier to landing. The model has only the film's own surface and buries free carbon only where a quantity says so, so it can miss the decomposition that ends a real window. It assumes that by-products never return, so that an uphill cycle can run, that a dose of Si or B limits itself, and that just one layer of a compound film can react in a cycle, and mixes freely. It also assumes that H and a co-reactant's own species don't crowd the precursor's, though in DFT's layers they do. Many windows rest on that, so a note gives rev-vdW-DF2's value with shared crowding where it differs. Each cycle has its own list of steps, whose choice can change a carbon-bearing precursor's growth hundreds of times, and decide whether there is any. A full layer can jam, since a step's products need their whole size in it, which can give a false lack of growth. Growth can be very sensitive to those sizes: making one residue 7% smaller cut one cycle's a hundredfold, and giving fragments that differ only in H their own sizes, in place of one, moved some onsets by over 200 K, in several functionals alike. Growth counts as the film's where it's near its composition, the precursor doesn't go on depositing with its residues, and no one foreign solid stays favoured, with over one atom a nm² of its foreign elements on the face, through all the doses (in unlimited growth, the precursor's) of the last cycle, or of most of the last ones where they swing. One usually is after some dose, so a real film may be impure. Growth doesn't count as self-limited where a longer dose of the precursor, or of a co-reactant with Al or Zn, was found to raise the deposit steeply, to several layers. All four functionals put every checked deposition from a halide, a carbonyl or RuO4 too far uphill, by about half of its enthalpy's mean size, so a lack of growth, or etching, may be false even where they agree. This model missed our pass mark against published processes (70% of each outcome right, and temperatures within 50 K, better than guessing their median and 75% in order). So did an earlier version, whose cases guided its changes. It ran at its own doses, on flat faces, and is fitted to no case, but wasn't built blind to any. Growth counted, self-limited or not, at any temperature that the paper tried, unless one foreign solid stayed favoured. The figures are rev-vdW-DF2's. Its new cases are too few for a pass. Of 6 processes that grew the metal, it grew it in 3, but all of those are just old cases with one more dose. In 6 that grew an oxide or a nitride, it grew no metal, but nothing else either. For 7 precursors, its temperatures of decomposition were a mean 219 K from the published ones (42% of the absolute temperature; +162 K with its sign), or 120 K (23%; +40 K) if their carbon can become graphite, against 85 K for guessing their median. Many of the published ones are only upper bounds, and one is disputed. On the old cases, which are no test of the changes, it grew the metal in 19 of the 24 that did (RPBE in 4, and rev-vdW-DF2 in 2 if every adsorbate crowds every other), and wrongly in 3 of the 11 that didn't. It was off by 78 K (16%; +58 K) in 18 lowest reported temperatures of growth, against 47 K for guessing, and by 267 K (50%; +255 K) in 8 of decomposition, or 126 K (24%; +37 K) with graphite, against 86 K. Temperatures outside 50 to 650 °C count as those ends, and without graphite 9 of the 15 precursors didn't decompose below 650 °C. Most of the processes that grew the metal burn the ligands of Ru, Rh or Ir, and none confirms the model's growth from a chloride, or of a silicide or an aluminide. The model also missed our pass mark on published processes for Co, Cu, Ni, Pt, W and four nitrides, with no silicide or aluminide among them. They were listed beforehand, but the model was then changed after runs on closely related cycles, and a few weren't calculated. In rev-vdW-DF2 it grew the metal in 13 of 15 that did (7 if every adsorbate crowds every other, and 4 in RPBE), though two of those were only a Cu precursor's own decomposition. The count stayed at 13 until more of nitrogen's steps were added, which made it 14, but that came after these results had been seen, so the gain is no test. It grew the metal in just 2 of 12 more that had been set aside as poorer tests. It grew a conducting nitride in 2 of 10 that did, and only from 450 °C. Of 28 that gave an oxide, another nitride or nothing, it wrongly grew the conductor in 11 (4 with that crowding), and nothing in 14. With O₂ or O₃ as the only co-reactant, all 12 processes of Co, Cu, Ni and W really gave oxides, but it gave the metal in 7. It was off by a mean 122 K (23% of the absolute temperature; +89 K with its sign) in 11 lowest reported temperatures of growth, most of all on the nitrides, against 79 K for guessing their median. In 11 temperatures of decomposition, many only bounds and none on Cu or Ni, it was off by 264 K (51%; +264 K), or 135 K (26%; +84 K) with graphite, against 66 K. Those figures count as 650 °C the 2 that didn't grow below that, and the 7 that didn't decompose (1 with graphite)."], "members": [{"member": "Ru(0001)", "note": "The precursor's carbon has no sink in the model's main runs, so any that stays shuts the face, and limits the growth by assumption. A lack of deposition by the precursor alone, or a window's upper end, is therefore no sign that it's stable. In the other limit, if its carbon can also become graphite with no barrier, which may be too easy, the precursor alone first goes on depositing at 375 °C in rev-vdW-DF2. Only bare C atoms and chains become graphite, so any other fragments can jam the face, and delay that by over 100 K.", "rev-vdW-DF2": 0.0, "r²SCAN+rVV10": 0.0, "optB88-vdW": 0.0, "RPBE": 0.0}, {"member": "Ru(10-11)", "note": "The precursor's carbon has no sink in the model's main runs, so any that stays shuts the face, and limits the growth by assumption. A lack of deposition by the precursor alone, or a window's upper end, is therefore no sign that it's stable. In the other limit, if its carbon can also become graphite with no barrier, which may be too easy, the precursor alone first goes on depositing at 325 °C in rev-vdW-DF2. Only bare C atoms and chains become graphite, so any other fragments can jam the face, and delay that by over 100 K.", "rev-vdW-DF2": 0.0, "r²SCAN+rVV10": 0.0, "optB88-vdW": 0.0, "RPBE": 0.0}, {"member": "Ru(10-15)", "note": "In the model all sites are alike, and each fragment and top has the best place that was found, so on this face every site can act as the step's edge, and the terraces have no paths of their own. As the precursor lands, a ligand already lets go of much of its hold on the metal, so its binding includes that, and its first barriers aren't those of the whole molecule. Whether a search finds such a form is partly chance, and can make similar precursors' binding differ by over 2 eV. The precursor's carbon has no sink in the model's main runs, so any that stays shuts the face, and limits the growth by assumption. A lack of deposition by the precursor alone, or a window's upper end, is therefore no sign that it's stable. In the other limit, if its carbon can also become graphite with no barrier, which may be too easy, the precursor alone first goes on depositing at 300 °C in rev-vdW-DF2. Only bare C atoms and chains become graphite, so any other fragments can jam the face, and delay that by over 100 K.", "rev-vdW-DF2": 0.0, "r²SCAN+rVV10": 0.0, "optB88-vdW": 0.0, "RPBE": 0.0}], "agreement": {"margin": 25.0, "all methods but RPBE": {"on_each_member's_sign": {"agree": 0, "disagree": 0, "too_close_to_tell": 3}, "on_each_pair's_order": {"agree": 0, "disagree": 0, "too_close_to_tell": 3}}, "all methods": {"on_each_member's_sign": {"agree": 0, "disagree": 0, "too_close_to_tell": 3}, "on_each_pair's_order": {"agree": 0, "disagree": 0, "too_close_to_tell": 3}}, "r²SCAN+rVV10 against rev-vdW-DF2": {"on_each_member's_sign": {"agree": 0, "disagree": 0, "too_close_to_tell": 3}, "on_each_pair's_order": {"agree": 0, "disagree": 0, "too_close_to_tell": 3}, "mean_difference": 0.0, "mean_absolute_difference_as_percent_of_the_mean_size": null, "mean_absolute_difference_in_changes_between_members_as_percent_of_their_mean_size": null}, "optB88-vdW against rev-vdW-DF2": {"on_each_member's_sign": {"agree": 0, "disagree": 0, "too_close_to_tell": 3}, "on_each_pair's_order": {"agree": 0, "disagree": 0, "too_close_to_tell": 3}, "mean_difference": 0.0, "mean_absolute_difference_as_percent_of_the_mean_size": null, "mean_absolute_difference_in_changes_between_members_as_percent_of_their_mean_size": null}, "RPBE against rev-vdW-DF2": {"on_each_member's_sign": {"agree": 0, "disagree": 0, "too_close_to_tell": 3}, "on_each_pair's_order": {"agree": 0, "disagree": 0, "too_close_to_tell": 3}, "mean_difference": 0.0, "mean_absolute_difference_as_percent_of_the_mean_size": null, "mean_absolute_difference_in_changes_between_members_as_percent_of_their_mean_size": null}}}]}